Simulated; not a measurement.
{"property": "nucleation of a metal on a surface: a small cluster, flat against heaped", "metal": "In", "atoms": 2, "substrate": "Ag(111)", "series": ["In clusters on Ag(111), by the number of atoms", "Clusters of 2 atoms on Ag(111), by the metal", "Clusters of 2 In atoms, by the substrate"], "slab": "The slab was cut from the bulk crystal, and its lowest 32 atoms are held. Its cell has 64 atoms.", "method": "Plane-wave PAW DFT, with a dipole correction, a 3×3 k-mesh and 0.15 eV of Gaussian smearing, from which the energies are extrapolated to none. r²SCAN+rVV10 (cutoff 450 eV) chose the structures. RPBE (420 eV) and PBEsol (420 eV) relaxed those again wherever they give a value, with no wider search. Each of these has its own lattice constant. In the DFT code each final energy had a search for lower electronic states with collinear spins, which doesn't try every magnetic order. There is no spin–orbit, zero-point or thermal term, and no vibrations were calculated. The free atom is in each method's lowest state, which needn't be the real atom's.", "search": "The learned potentials PET-MAD-S v1.6.0 and PET-OMat-S v1.0.0 (with D3) relaxed 200 random, grown and altered starts, and any that split or came within 4.3 Å of its periodic image was dropped. r²SCAN+rVV10 at 450 eV on a 2×2 k-mesh shifted off Γ began to relax 6 of their low structures, and went on with 3, of which 2 had the full settings. A potential also chose some of the relaxations' steps, but every structure here ends on DFT's own forces (at most 0.06 eV/Å, or 0.08 in the other relaxed methods).", "definitions": "A cluster is heaped if an atom sits on top of others, or stands over 1.2 Å above one and clearly further from the slab, so an upright one counts. Any other is called flat, and can be tilted, puckered or even three-dimensional. Either may be a saddle. One under which a bond of the slab has parted counts apart, as reacted. Reactions, alloying and defects weren't searched for. But for their difference, the energies are of the lower of flat and heaped, and a positive binding is a gain.", "known_errors": "This method missed our own marks against measurements. In r²SCAN+rVV10, dimers' binding on metals had a median error of 47% (0.09 eV; always guessing the measured median gives 34%), too strong in 6 of 14, with the right sign in 10 of 11 changes over 0.1 eV. Lone atoms' binding, nearly all on metals, had a median error of 26% (0.53 eV; always guessing the measured median gives 15%), too strong in 21 of 26, with the right sign in 48 of 62 changes over 0.1 eV. Whether the flat cluster of six is the lower gave the observed wetting in 50 of 59 pairs, and wrongly said 'wets' in 9 and 'does not wet' in 0, while guessing that metals alone are wetted gets 50. No nitride, silica or passivated face was among these. A search of twice the effort from another seed, on 25 random pairs of this sort, ended over 0.1 eV lower for 8 of 129 structures and as much higher for 1 (by at most 1.2 eV, or 11% of that one's binding against free atoms). It found 6 forms that the first hadn't, and missed 3. With a denser mesh (and a metal one layer thicker) or a wider sheet, the binding per atom of 12 clusters of four against free atoms moved by at most 0.09 eV (2%). Heaped less flat moved by at most 0.11 eV (10% of its mean size), but for one case whose new search missed the lowest heap, by 2.0 eV.", "energies_eV": {"binding per atom, against lone adatoms": {"r²SCAN+rVV10": 0.12, "RPBE": 0.06, "PBEsol": 0.1}, "binding of the last atom, against a lone adatom": {"r²SCAN+rVV10": 0.23, "RPBE": 0.13, "PBEsol": 0.2}, "binding per atom, against free atoms": {"r²SCAN+rVV10": 2.53, "RPBE": 1.77, "PBEsol": 2.61}}, "agreement_on_the_sign": {"binding per atom, against lone adatoms": "all 3 methods agree"}, "forms_not_found": {"heaped": "The potentials' search gave no heaped structure, so DFT tried none."}, "structures_in_r²SCAN+rVV10": {"surface_cell_ang": [[11.53, 0.0], [5.77, 9.99]], "flat": {"shape": "a line", "raised_atoms": 0, "distances_between_neighbours_ang": [3.04], "each_atom's_nearest_in_the_slab_ang": ["Ag 2.81, Ag 2.85, Ag 2.93", "Ag 2.81, Ag 2.85, Ag 2.93"], "heights_over_the_clean_slab's_highest_atom_but_H_ang": [2.29, 2.29], "largest_move_of_a_slab_atom_but_H_ang": 0.08, "bader_charge_e": 0.56, "atoms'_Hirshfeld_moments_muB": [0.0, 0.0], "moment_of_the_cell_muB": 0.0, "work_function_eV": 4.24, "binding_within_the_cluster_lifted_off_and_frozen_eV": 1.42, "binding_of_that_frozen_cluster_to_the_slab_eV": 3.64, "distance_to_its_periodic_image_ang": 8.5, "atoms_from_its_middle_ang": ["In -0.76 1.32 0.00", "In 0.76 -1.32 0.00"], "nearest_slab_atoms_ang": ["Ag -0.72 2.96 -2.28", "Ag 2.20 -2.10 -2.28", "Ag -0.75 -2.09 -2.29", "Ag -2.18 0.40 -2.29", "Ag 0.77 0.44 -2.35"]}}, "lone_adatom": {"binding_against_the_free_atom_eV": {"r²SCAN+rVV10": 2.41, "RPBE": 1.71, "PBEsol": 2.51}, "in_r²SCAN+rVV10": {"each_atom's_nearest_in_the_slab_ang": ["Ag 2.86, Ag 2.86, Ag 2.87"], "heights_over_the_clean_slab's_highest_atom_but_H_ang": [2.29], "largest_move_of_a_slab_atom_but_H_ang": 0.04, "bader_charge_e": 0.4, "atoms'_Hirshfeld_moments_muB": [0.0], "moment_of_the_cell_muB": 0.0, "work_function_eV": 4.24}}, "free_atom's_unpaired_electrons": {"r²SCAN+rVV10": 1.0, "RPBE": 1.0, "PBEsol": 1.0}, "clean_slab_in_r²SCAN+rVV10": {"work_function_eV": 4.53}, "run_times": ["search for a cluster's structures on the learned potential PET-MAD-S v1.6.0, 2 runs (65 to 66 atoms): 100 to 370 s each on 8 vCPUs (AMD EPYC).", "search for a cluster's structures on the learned potential PET-OMat-S v1.0.0, 2 runs (65 to 66 atoms): 56 to 134 s each on 8 vCPUs (AMD EPYC, Intel Xeon).", "r²SCAN+rVV10 points of a first look at a cluster (first steps chosen on PET-MAD-S v1.6.0, corrected to them), in the DFT code, 5 runs (65 to 66 atoms): 17 to 21 s each on one H100.", "r²SCAN+rVV10 points of a first look at a cluster (first steps chosen on PET-OMat-S v1.0.0, corrected to them), in the DFT code, 5 runs (65 to 66 atoms): 15 to 29 s each on one H100.", "r²SCAN+rVV10 points that relax a cluster, with the search for lower states (first steps chosen on PET-OMat-S v1.0.0, corrected to them), in the DFT code, 2 runs (65 to 66 atoms): 33 to 37 s each on one H100.", "r²SCAN+rVV10 points that relax a cluster, with the search for lower states (first steps chosen on PET-MAD-S v1.6.0, corrected to them), in the DFT code, 2 runs (65 to 66 atoms): 51 to 57 s each on one H100.", "RPBE points that relax a cluster, with the search for lower states (first steps chosen on PET-OMat-S v1.0.0, corrected to them), in the DFT code (66 atoms): 25 s on one H100.", "PBEsol points that relax a cluster, with the search for lower states (first steps chosen on PET-OMat-S v1.0.0, corrected to them), in the DFT code (66 atoms): 22 s on one H100.", "r²SCAN+rVV10 single points of a cluster lifted off its slab, with the search for lower states, in the DFT code (2 atoms): 18 s on one H100.", "r²SCAN+rVV10 relaxation of a bulk metal in the DFT code (1 atoms): 8 s on 8 vCPUs (AMD EPYC).", "r²SCAN+rVV10 relaxation of a clean slab (64 atoms): 332 s on 16 vCPUs (AMD EPYC).", "test of whether clusters break a slab's bonds, on the learned potential PET-MAD-S v1.6.0 (68 atoms): 112 s on 4 vCPUs (AMD EPYC).", "test of whether clusters break a slab's bonds, on the learned potential PET-OMat-S v1.0.0 (68 atoms): 57 s on 4 vCPUs (AMD EPYC).", "RPBE relaxation of a bulk metal in the DFT code (1 atoms): 8 s on 8 vCPUs (AMD EPYC).", "RPBE relaxation of a clean slab, 2 runs (64 atoms): 20 to 197 s each on 16 vCPUs (AMD EPYC).", "RPBE points that relax a cluster, with the search for lower states (first steps chosen on PET-MAD-S v1.6.0, corrected to them), in the DFT code (65 atoms): 37 s on one H100.", "PBEsol relaxation of a bulk metal in the DFT code (1 atoms): 8 s on 8 vCPUs (AMD EPYC).", "PBEsol relaxation of a clean slab, 2 runs (64 atoms): 19 to 202 s each on 16 vCPUs (AMD EPYC).", "PBEsol points that relax a cluster, with the search for lower states (first steps chosen on PET-MAD-S v1.6.0, corrected to them), in the DFT code (65 atoms): 25 s on one H100.", "r²SCAN+rVV10 single point of a clean slab, with the search for lower states, in the DFT code (64 atoms): 331 s on 16 vCPUs (AMD EPYC).", "r²SCAN+rVV10 states of a free atom in the DFT code (1 atoms): 169 s on 8 vCPUs (AMD EPYC).", "RPBE single point of a clean slab, with the search for lower states, in the DFT code (64 atoms): 211 s on 16 vCPUs (AMD EPYC).", "RPBE states of a free atom in the DFT code (1 atoms): 86 s on 8 vCPUs (AMD EPYC).", "PBEsol single point of a clean slab, with the search for lower states, in the DFT code (64 atoms): 175 s on 16 vCPUs (AMD EPYC).", "PBEsol states of a free atom in the DFT code (1 atoms): 49 s on 8 vCPUs (AMD EPYC)."]}